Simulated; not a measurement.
{"reaction": "RuO4 + Si(CH3)(OSiH3)3 → RuO3(OSi(OSiH3)3)(CH3)", "site": "Si(CH3)(OSiH3)3 stands for a methyl. The surface is a low-k SiOCH.", "what": "Addition across Ru=O. It breaks Si–C, and makes Ru–C and Si–O.", "about": "In area-selective deposition, unwanted growth often starts at a few sites or flaws of the surface that should stay bare. This is one first reaction at such a site, of a precursor, a fragment of one, an inhibitor, a co-reactant or a by-product. The second reactant is a small molecule that stands for one site of a surface, and its other groups only cap the bonds that would go on into the solid. It's free in the gas, so it lacks the solid's stiffness, crowding and neighbouring sites, and a cap that bends round and binds can set a value or a trend. Each molecule is taken as a monomer, though some dimerise, as many of Al's do. The entropies and rates are those of two free molecules, so they don't give a chance of sticking to a surface. The reaction was listed by rule, so the same pair may react faster in another way, and its molecules may never have been made. A complex may be held by a cap, and needn't be the lowest. Formulas show which atoms were joined at the start, and no multiple bonds.", "method": {"program": "PySCF 2.15.1, in Gaussian basis sets with density fitting. Elements beyond Kr have scalar-relativistic core potentials, and lighter ones no relativity.", "search": "The learned potential OrbMol-v2 searched each molecule's shapes, conformers and spins. It sought the path from random guesses with the bonds half made, and by drawing the free molecules together, and followed each saddle down on both sides. Isomers of one complex are taken to interconvert freely.", "structures": "The lowest few forms of each molecule and the lowest path's saddles were relaxed in ωB97X-D3(BJ), in def2-TZVP with def2-SVP on C and H. So were that path's intermediates, and the reactants' complex and the deepest one where the potential binds them by over 34 kJ/mol, in one whole spin. That functional also gave the harmonic vibrations (by finite differences), the dipoles, the Mayer bond orders and the Hirshfeld charges, whose free atoms are spherical, spin-restricted Hartree–Fock ones.", "energies": "Single points on those structures in def2-TZVPD, with no counterpoise correction. ωB97M-V is the main method, and each molecule has the spin that is lowest in it. Open shells are unrestricted, and so is a singlet saddle, pair's complex or molecule with a partly filled d shell, where ωB97X-D3(BJ) finds that lower. Those states were tested for stability only in that functional, from which the others start. The d⁰ molecules of Cr, Ru and Os were tested too, unless a doubt says otherwise, but are taken as open shells only where all four functionals prefer that by 8 kJ/mol or more, since exact exchange favours it. Other singlet molecules are restricted and untested. r²SCAN has no exact exchange, and usually puts barriers too low. Spin–orbit coupling is left out, but for the levels of free O, OH and halogen atoms, which are from separate first-order PBE0 runs in our DFT code.", "thermal_terms": "Ideal gases at 1 bar, of rigid rotors with unscaled harmonic vibrations, each in one conformer. The entropy of modes under about 100 cm⁻¹ is damped by Grimme's formula. All the methods share these terms.", "rates": "Transition-state theory from the free reactants over each saddle, with Eckart's tunnelling. That is in series with their meeting, as hard spheres 5 Å across, and with the products' parting, by detailed balance with such a meeting (or for a single product, with its falling apart at kT/h). They're forward rates, in the limit of high pressure, with any complex in a steady state. An error of 10 kJ/mol changes one eightfold at 300 °C. The shared entropies' error can be tenfold too, and isn't in the spread."}, "known_errors": ["Against measurements on small molecules, ωB97M-V missed three of our five marks. Its reaction enthalpies are off by 7 kJ/mol on average (8%) in 27 cases with no transition metal, which passed, and by 20 (24%) in 14 with one, which missed. Its 16 rates of abstraction are off threefold on average, which passed. Its 12 other rates are off twentyfold, and their changes between like cases by 106%, which missed. The worst are its only two of transition metals: Ti(NMe2)4 with NH3 is ten million times too slow, for no known reason, and Fe(CO)4 with H2, which changes spin, 20,000 times too fast. Its 20 activation energies are off by 7 kJ/mol (42%), which missed. In that order CCSD(T), which lacks that Ti case, is off by 6%, 16%, elevenfold, eightfold and 21%. Four more cases have no calculated rate. Nearly all the rates are of silanes and germanes, and none is of Mo, W, Ru, Rh or Ir, nor of an exchange between centres, a silylation, an addition to an oxo or a transfer of O.", "In 47 random cases with a rate, most of them small, a separate search from other random starts gave one over ten times higher in 1 (2%), by 300,000 times, and over ten times lower in 2.", "DFT refines only the potential's lowest saddle for a stage, unless that fails. ", "No site's model was checked against a measurement on a surface. So a small difference between two sites may be chance."], "molecules": {"RuO4": {"spin": "singlet", "charges_e": ["Ru +1.07"], "dipole_D": 0.0, "symmetry_number": 12}, "Si(CH3)(OSiH3)3": {"spin": "singlet", "reacting_bonds": ["Si–C 1.84 Å, order 1.22"], "charges_e": ["Si +0.57"], "dipole_D": 0.15, "symmetry_number": 3}, "RuO3(OSi(OSiH3)3)(CH3)": {"spin": "singlet", "reacting_bonds": ["Ru–C 2.12 Å, order 0.89", "Si–O 1.63 Å, order 1.13"], "charges_e": ["Ru +0.98", "Si +0.57"], "dipole_D": 1.62, "symmetry_number": 1}}, "the_parted_bond_in_the_product": "Si–C 3.50 Å, order 0.00", "reaction_enthalpy_at_298_K_kJ_mol": {"ωB97M-V": -29.6, "PW6B95-D3(BJ)": -27.6, "PBE0-D3(BJ)": -15.1, "r²SCAN-D4": -10.7, "range": "18.9 kJ/mol, 91% of their mean size", "signs": "agree"}, "of_which_zero_point_kJ_mol": 6.9, "reaction_entropy_at_298_K_J_mol_K": -168.0, "ωB97M-V_reaction_free_energy_at_1_bar_kJ_mol": {"100 °C": 33.6, "200 °C": 50.9, "300 °C": 68.1, "400 °C": 85.1}, "paths": [{"whole_spin": "singlet", "tries": 200, "path": "The lowest found. A lower one may exist.", "stages": [{"imaginary_mode_cm-1": "373i", "enthalpy_over_the_free_reactants_at_298_K_kJ_mol": {"ωB97M-V": 232.7, "PW6B95-D3(BJ)": 222.0, "PBE0-D3(BJ)": 226.4, "r²SCAN-D4": 213.3, "range": "19.4 kJ/mol, 9% of their mean size", "signs": "agree"}, "of_which_zero_point_kJ_mol": -1.2, "entropy_at_298_K_J_mol_K": -181.7, "parting": ["Si–C 2.12 Å, order 0.51"], "forming": ["Ru–C 2.38 Å, order 0.60", "Si–O 1.81 Å, order 0.71"], "charge_on_the_first_reactants_atoms_e": 0.11, "spin_on_them": 0.11, "structure_Å": "Ru 0.00 0.00 0.00; O 0.66 1.14 1.01; O -1.21 0.56 -1.19; O 1.12 -0.14 -1.26; O -0.05 -1.53 0.64; C -1.91 0.21 1.41; H -2.42 1.14 1.71; H -1.08 0.18 2.12; H -2.52 -0.67 1.64; Si -2.87 0.55 -0.45; O -3.24 -0.76 -1.39; Si -2.51 -1.56 -2.63; H -2.24 -0.66 -3.78; H -3.44 -2.64 -3.05; H -1.24 -2.17 -2.17; O -4.28 0.48 0.45; Si -5.53 -0.58 0.36; H -6.53 -0.16 1.37; H -6.17 -0.59 -0.98; H -5.07 -1.96 0.70; O -3.02 2.11 -0.92; Si -4.28 3.13 -0.62; H -5.56 2.58 -1.11; H -3.98 4.39 -1.36; H -4.37 3.44 0.83"}]}], "rates": {"°C": [100, 200, 300, 400], "log10_rate_constant_cm3_per_molecule_and_s": {"ωB97M-V": [-48.4, -41.3, -36.6, -33.3], "PW6B95-D3(BJ)": [-46.9, -40.1, -35.7, -32.5], "PBE0-D3(BJ)": [-47.5, -40.6, -36.1, -32.8], "r²SCAN-D4": [-45.7, -39.2, -34.9, -31.8], "range": [2.7, 2.1, 1.7, 1.5]}, "ωB97M-V_log10_chance_per_collision": [-38.8, -31.7, -27.1, -23.8], "ωB97M-V_limited_at_300_°C_by": "a saddle", "ωB97M-V_tunnelling_factor_at_the_highest_saddle": [1.1, 1.1, 1.0, 1.0]}, "doubts": ["Some of these results are doubtful; see the notes after them."], "notes_on_the_results": {"doubts": ["In ωB97X-D3(BJ) RuO3(OSi(OSiH3)3)(CH3) has a singlet form at least 287 kJ/mol lower, in which a new C–O bond has formed, so it may not last.", "The singlet saddle mixes spins (⟨S²⟩ is 0.36 in ωB97M-V, for 0), so one determinant describes it poorly, and nothing was projected out."]}, "run_times": ["search over shapes, conformers and spins, with the learned potential OrbMol-v2, 2 runs (5 to 20 atoms): 20 to 109 s each on 4 vCPUs (AMD EPYC, Intel Xeon).", "ωB97X-D3(BJ) relaxations and vibrations, and single points in four functionals, in PySCF, 2 runs (5 atoms): 175 to 1,691 s each on 8 vCPUs (AMD EPYC).", "ωB97X-D3(BJ) relaxations and vibrations, and single points in four functionals, in PySCF (20 atoms): 697 s on 16 vCPUs (AMD EPYC).", "search over shapes, conformers and spins, with the learned potential OrbMol-v2 (25 atoms): 232 s on 16 vCPUs (AMD EPYC).", "ωB97X-D3(BJ) relaxations and vibrations, and single points in four functionals, in PySCF, 3 runs (25 atoms): 5,933 to 10,651 s each on 32 vCPUs (AMD EPYC, Intel Xeon).", "search for a reaction's path, with the learned potential OrbMol-v2, 2 runs (25 atoms): 1,051 to 1,275 s each on 16 vCPUs (AMD EPYC).", "ωB97X-D3(BJ) saddle search and vibrations, and single points in four functionals, in PySCF (25 atoms): 9,527 s on 32 vCPUs (AMD EPYC)."]}